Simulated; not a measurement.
{"material": "R-3m YOF(0001) on I4/mmm Bi₂O₂Se(101)", "family": "junctions of semiconductors and insulators", "design": {"substrate": "Bi2O2Se", "film": "YOF", "fit": 1}, "method": "One abrupt interface between two stoichiometric slabs in vacuum, at 0 K, with the film strained to the substrate. Indices are on the axes of each space group's standard setting. Each crystal was relaxed beforehand in r²SCAN+rVV10 in VASP. The learned potential PET-MAD ranked its faces and endings, and with D3 chose the arrangement, and but for magnetic metals and some other magnets set the film's thinning and inner displacements and each slab's far face, which DFT holds as they are. r²SCAN+rVV10 in our DFT code (PAW, 480 eV, dipole correction) relaxed up to 6 Å on each side of the interface, and the same atoms of each slab alone, for up to three pairs of endings. The values are those of the pair with the highest work of separation less the cost of its two cuts, which is the potential's less what the bare slabs gain in DFT. Band edges are those of the unstrained bulk crystals in HSE06, plus any spin–orbit shift, lined up by the atoms' potentials in each slab's middle, and followed to the interface along any field there. The spin–orbit shifts of Bi₂O₂Se are HSE06's own, on that build. They're how far the whole zone's edges move, against the mean potential, when the coupling is turned on. The spin–orbit shifts of YOF are from r²SCAN in VASP.", "check_against_measurements": {"summary": "The valence offsets were compared with published measurements on 103 pairs, whatever face was measured, and the conduction offsets on 40, many of them derived from measured gaps. They were 0.91 and 0.93 eV off (root mean square). Half of the valence offsets were within 0.38 eV, but 19 missed by over 1 eV, and the worst by 3.9 eV. Sorted afterwards, those with a face that is said to be made neutral by a partly filled plane, or with a warning of a field, did no better than predicting no change, and those with a gap of over 6 eV were about 1.2 eV off. The work and the dipole are unchecked. About a fifth of the library was added after this comparison: most of its magnets, ordered alloys and semimetals, every crystal of over 24 atoms, and those with Pr, Nd or a noble gas.", "properties": {"valence offset": {"bar": "missed, with a mean error in a change of 0.92 eV, against a bar of 0.35 and 1.76 for predicting no change", "least_change_taken_as_resolved": "0.95 eV"}, "conduction offset": {"bar": "missed, with a mean error in a change of 0.70 eV, against a bar of 0.35 and 1.42 for predicting no change", "least_change_taken_as_resolved": "0.95 eV"}}}, "known_limit": "Our DFT code often warns that a k-mesh, which is shifted off Γ, lacks the crystal's symmetry. For 107 bulk crystals with that warning, the HSE06 gaps were within 0.1 eV of VASP's. Its effect on the slabs is untested.", "warnings": ["Nothing tests how far the two crystals would react in time, or whether this interface could be grown. Other faces, endings or oxygen contents can give very different values."], "caution": "Some of these results are doubtful; see the notes after them.", "substrate": {"formula": "Bi2O2Se", "space_group": "I4/mmm", "lattice_lengths_A": [3.884, 3.884, 12.224], "face": "(101)", "cells_in_the_ending": 1, "outer_planes_before_relaxing": "Bi, O at 0.4 Å, Se at 1.3 Å, O at 2.2 Å", "on_the_relaxed_bare_face": "each element's outermost atom lies at a depth of 0.0 Å for Bi, 0.2 Å for O and 1.1 Å for Se", "hse06_gap_eV": 0.86, "r2scan_rvv10_gap_without_spin_orbit_coupling_eV": 0.85, "spin_orbit_coupling_included": true, "bare_ionisation_energy_eV": 4.84, "bare_electron_affinity_eV": 3.98}, "film": {"formula": "YOF", "space_group": "R-3m", "lattice_lengths_A": [3.786, 3.786, 18.832], "face": "(0001)", "cells_in_the_ending": 1, "outer_planes_before_relaxing": "F, Y at 1.0 Å, O at 1.6 Å", "on_the_relaxed_bare_face": "each element's outermost atom lies at a depth of 0.0 Å for F, 1.1 Å for Y and 1.6 Å for O", "note": "The lattice lengths are the unstrained crystal's, and the bare levels the strained film's.", "hse06_gap_eV": 6.66, "r2scan_rvv10_gap_without_spin_orbit_coupling_eV": 5.47, "spin_orbit_coupling_included": true, "bare_ionisation_energy_eV": 7.54, "bare_electron_affinity_eV": 0.88}, "fit": "4 cells of YOF(0001) on 2 of Bi₂O₂Se(101), with [1-210] along [010], in 49.8 Å² and 132 atoms; the film is strained by +2.6% and −2.2% in the plane and +0.0% along its normal", "values": {"valence_offset_eV": -2.88, "conduction_offset_eV": 2.92, "work_of_separation_J_per_m2": 0.26, "shortest_distance_across_A": 2.85, "interface_dipole_eV": -0.18, "alignment": "straddling (type I), with the lower conduction edge in Bi₂O₂Se and the higher valence edge in Bi₂O₂Se"}, "standard_errors": {}, "definitions": {"valence_offset_eV": "The film's valence edge less the substrate's.", "conduction_offset_eV": "The film's conduction edge less the substrate's.", "work_of_separation_J_per_m2": "The energy to part the interface into two relaxed slabs, with the film still strained.", "shortest_distance_across_A": "The shortest distance between an atom of the substrate and one of the film.", "interface_dipole_eV": "How far joining raises the film's levels against the substrate's, from where a common vacuum level puts them."}, "search": ["the learned potential PET-MAD, with D3's dispersion, relaxed 32 placings, and has a work of separation of 0.37 J/m² for this one", "Bi₂O₂Se ends, before relaxing and in one cell of its face, in Bi, O at 0.4 Å, Se at 1.3 Å, O at 2.2 Å", "YOF ends, before relaxing and in one cell of its face, in F, Y at 1.0 Å, O at 1.6 Å"], "other_endings": [], "bonding": "shortest distance across 2.85 Å (F–Bi, the film's atom first); contacts within 1.17 times their covalent radii and 0.7 Å of both atoms' shortest: none", "structure": {"cell_A": [[3.884, 0.0, 0.0], [0.0, 12.826, 0.0], [0.0, 0.0, 56.0]], "symbols": "Bi O Se O Bi Bi O Se O Bi Bi O Se O Bi Bi O Se O Bi Bi O Se O Bi Bi O Se O Bi Bi O Se O Bi Bi O Se O Bi Bi O Se O Bi Bi O Se O Bi Bi O Se O Bi Bi O Se O Bi F Y O O Y F F Y O O Y F F Y O O Y F F Y O O Y F F Y O O Y F F Y O O Y F F Y O O Y F F Y O O Y F F Y O O Y F F Y O O Y F F Y O O Y F F Y O O Y F", "substrate_atoms": 60, "positions_from_the_learned_potential_A": [[3.87, 1.36, 7.57], [1.94, 2.59, 7.75], [0.01, 5.84, 8.67], [3.88, 2.23, 9.55], [1.94, 3.43, 9.76], [3.88, 0.46, 11.15], [1.94, 1.75, 11.43], [3.88, 4.71, 12.35], [3.88, 1.2, 13.28], [1.94, 2.41, 13.66], [1.94, 5.83, 14.75], [1.94, 0.62, 15.13], [3.88, 3.53, 16.06], [3.88, 0.03, 16.98], [1.94, 1.23, 17.36], [1.94, 4.65, 18.45], [3.88, 5.85, 18.83], [3.88, 2.35, 19.76], [1.94, 5.27, 20.68], [1.94, 0.05, 21.07], [1.94, 3.48, 22.15], [3.88, 4.68, 22.54], [3.86, 1.17, 23.4], [1.93, 4.13, 24.37], [3.85, 5.42, 24.67], [1.92, 2.46, 26.07], [3.85, 3.66, 26.25], [3.82, 0.08, 27.11], [1.91, 3.29, 28.09], [3.73, 4.55, 28.24], [1.93, 7.77, 7.57], [3.88, 9.01, 7.75], [1.95, 12.25, 8.67], [1.94, 8.64, 9.55], [3.88, 9.84, 9.76], [1.94, 6.87, 11.15], [0.0, 8.17, 11.43], [1.94, 11.12, 12.35], [1.94, 7.62, 13.28], [3.88, 8.82, 13.66], [3.88, 12.24, 14.75], [3.88, 7.03, 15.13], [1.94, 9.94, 16.06], [1.94, 6.44, 16.98], [3.88, 7.64, 17.36], [3.88, 11.06, 18.45], [1.94, 12.27, 18.83], [1.94, 8.77, 19.76], [3.88, 11.68, 20.68], [3.88, 6.47, 21.07], [3.88, 9.89, 22.15], [1.94, 11.09, 22.54], [1.95, 7.58, 23.4], [0.01, 10.54, 24.37], [2.0, 11.83, 24.67], [0.03, 8.87, 26.07], [1.98, 10.07, 26.25], [1.99, 6.49, 27.1], [0.03, 9.7, 28.08], [2.1, 10.96, 28.25], [1.01, 9.2, 48.43], [2.95, 10.31, 47.36], [2.95, 8.14, 46.79], [2.95, 10.33, 45.11], [1.0, 11.38, 44.54], [1.01, 9.25, 43.48], [1.01, 11.42, 42.13], [1.01, 9.28, 41.08], [2.95, 10.32, 40.53], [1.01, 9.28, 38.81], [2.95, 10.32, 38.26], [2.95, 8.18, 37.2], [2.94, 10.39, 35.81], [1.0, 11.45, 34.79], [0.99, 9.29, 34.22], [1.0, 11.47, 32.52], [0.99, 9.3, 31.97], [2.91, 10.46, 30.82], [2.95, 12.41, 48.43], [1.01, 0.69, 47.36], [1.01, 11.35, 46.79], [1.0, 0.71, 45.11], [2.94, 1.76, 44.54], [2.95, 12.46, 43.48], [2.95, 1.8, 42.13], [2.95, 12.48, 41.08], [1.01, 0.7, 40.53], [2.95, 12.49, 38.81], [1.01, 0.71, 38.26], [1.01, 11.39, 37.2], [1.0, 0.76, 35.82], [2.96, 1.84, 34.8], [2.94, 12.51, 34.21], [2.97, 1.89, 32.52], [2.95, 12.54, 32.0], [1.02, 0.77, 30.91], [1.01, 2.79, 48.43], [2.95, 3.9, 47.36], [2.95, 1.73, 46.79], [2.95, 3.92, 45.11], [1.0, 4.96, 44.54], [1.01, 2.84, 43.48], [1.01, 5.0, 42.13], [1.01, 2.86, 41.08], [2.95, 3.9, 40.53], [1.01, 2.87, 38.81], [2.95, 3.91, 38.26], [2.95, 1.77, 37.2], [2.95, 3.97, 35.81], [1.01, 5.04, 34.79], [1.02, 2.87, 34.22], [1.02, 5.05, 32.52], [1.03, 2.89, 31.97], [2.99, 4.05, 30.82], [2.95, 6.0, 48.43], [1.01, 7.1, 47.36], [1.01, 4.93, 46.79], [1.0, 7.13, 45.11], [2.94, 8.17, 44.54], [2.95, 6.05, 43.48], [2.95, 8.21, 42.13], [2.95, 6.07, 41.08], [1.01, 7.11, 40.53], [2.95, 6.08, 38.81], [1.01, 7.12, 38.26], [1.01, 4.98, 37.2], [1.01, 7.17, 35.82], [2.94, 8.25, 34.8], [2.96, 6.09, 34.21], [2.93, 8.3, 32.52], [2.96, 6.13, 32.0], [0.99, 7.19, 30.91]], "relaxed_positions_A": [[3.87, 1.36, 7.57], [1.94, 2.59, 7.75], [0.01, 5.84, 8.67], [3.88, 2.23, 9.55], [1.94, 3.43, 9.76], [3.88, 0.46, 11.15], [1.94, 1.75, 11.43], [3.88, 4.71, 12.35], [3.88, 1.2, 13.28], [1.94, 2.41, 13.66], [1.94, 5.83, 14.75], [1.94, 0.62, 15.13], [3.88, 3.53, 16.06], [3.88, 0.03, 16.98], [1.94, 1.23, 17.36], [1.94, 4.65, 18.45], [3.88, 5.85, 18.83], [3.88, 2.35, 19.76], [1.94, 5.27, 20.68], [1.94, 0.05, 21.07], [1.94, 3.48, 22.15], [3.88, 4.68, 22.54], [3.87, 1.15, 23.43], [1.95, 4.13, 24.39], [3.87, 5.41, 24.65], [1.94, 2.45, 26.07], [3.88, 3.63, 26.26], [3.84, 0.03, 27.21], [1.95, 3.25, 28.09], [3.81, 4.52, 28.23], [1.93, 7.77, 7.57], [3.88, 9.01, 7.75], [1.95, 12.25, 8.67], [1.94, 8.64, 9.55], [3.88, 9.84, 9.76], [1.94, 6.87, 11.15], [0.0, 8.17, 11.43], [1.94, 11.12, 12.35], [1.94, 7.62, 13.28], [3.88, 8.82, 13.66], [3.88, 12.24, 14.75], [3.88, 7.03, 15.13], [1.94, 9.94, 16.06], [1.94, 6.44, 16.98], [3.88, 7.64, 17.36], [3.88, 11.06, 18.45], [1.94, 12.27, 18.83], [1.94, 8.77, 19.76], [3.88, 11.68, 20.68], [3.88, 6.47, 21.07], [3.88, 9.89, 22.15], [1.94, 11.09, 22.54], [1.95, 7.56, 23.43], [-0.0, 10.54, 24.39], [1.96, 11.82, 24.66], [-0.0, 8.86, 26.07], [1.95, 10.04, 26.25], [1.98, 6.45, 27.2], [-0.01, 9.65, 28.09], [2.02, 10.92, 28.24], [1.01, 9.19, 48.41], [2.95, 10.3, 47.35], [2.95, 8.13, 46.78], [2.95, 10.32, 45.09], [1.0, 11.36, 44.53], [1.01, 9.24, 43.47], [1.01, 11.41, 42.12], [1.01, 9.26, 41.07], [2.95, 10.31, 40.51], [1.01, 9.27, 38.8], [2.95, 10.31, 38.24], [2.95, 8.17, 37.19], [2.95, 10.37, 35.83], [1.01, 11.45, 34.78], [1.0, 9.28, 34.23], [1.01, 11.47, 32.54], [0.99, 9.3, 31.97], [2.95, 10.44, 30.91], [2.95, 12.4, 48.41], [1.01, 0.68, 47.35], [1.01, 11.34, 46.78], [1.01, 0.7, 45.09], [2.95, 1.74, 44.53], [2.95, 12.45, 43.47], [2.95, 1.79, 42.12], [2.95, 12.47, 41.07], [1.01, 0.69, 40.51], [2.95, 12.48, 38.8], [1.01, 0.69, 38.24], [1.01, 11.38, 37.19], [1.01, 0.75, 35.84], [2.96, 1.84, 34.79], [2.95, 12.5, 34.22], [2.97, 1.88, 32.54], [2.96, 12.54, 31.98], [1.03, 0.77, 30.96], [1.01, 2.78, 48.41], [2.95, 3.89, 47.35], [2.95, 1.72, 46.78], [2.95, 3.91, 45.09], [1.0, 4.95, 44.53], [1.01, 2.83, 43.47], [1.01, 4.99, 42.12], [1.01, 2.85, 41.07], [2.95, 3.89, 40.51], [1.01, 2.86, 38.8], [2.95, 3.9, 38.24], [2.95, 1.76, 37.19], [2.95, 3.96, 35.83], [1.01, 5.04, 34.78], [1.02, 2.87, 34.23], [1.01, 5.06, 32.54], [1.02, 2.89, 31.97], [2.95, 4.03, 30.91], [2.95, 5.99, 48.41], [1.01, 7.09, 47.35], [1.01, 4.92, 46.78], [1.01, 7.12, 45.09], [2.95, 8.16, 44.53], [2.95, 6.03, 43.47], [2.95, 8.2, 42.12], [2.95, 6.06, 41.07], [1.01, 7.1, 40.51], [2.95, 6.07, 38.8], [1.01, 7.11, 38.24], [1.01, 4.97, 37.19], [1.01, 7.16, 35.84], [2.94, 8.25, 34.79], [2.95, 6.09, 34.22], [2.94, 8.29, 32.54], [2.94, 6.12, 31.99], [0.99, 7.19, 30.96]], "largest_force_eV_per_A": 0.052}, "notes_on_the_results": {"warnings": ["The comparison with measurements had no search of the whole zone, and took every spin–orbit shift from r²SCAN, so it doesn't test how the edges of Bi₂O₂Se are found here."]}, "run_times": ["structure search with the learned potential PET-MAD and D3 (132 atoms): 334 s on 16 vCPUs (AMD EPYC).", "r²SCAN+rVV10 potentials and edges of a bulk crystal in our DFT code, 2 runs (5 to 6 atoms): 5 to 11 s each on 16 vCPUs (AMD EPYC).", "HSE06 band edges of a bulk crystal in our DFT code, 2 runs (5 to 6 atoms): 6 to 9 s each on 16 vCPUs (AMD EPYC).", "r²SCAN+rVV10 relaxation of a slab in our DFT code, 3 runs (60 to 132 atoms): 39 to 441 s each on 16 vCPUs (AMD EPYC).", "r²SCAN+rVV10 single point of a slab in our DFT code, 3 runs (60 to 132 atoms): 29 to 211 s each on 16 vCPUs (AMD EPYC).", "HSE06 band edges of Bi₂O₂Se, at listed points and over the zone, in our DFT code (5 atoms): 14 s on 16 vCPUs (AMD EPYC).", "HSE06 band edges of Bi₂O₂Se over the zone, without and with spin–orbit coupling, each started from r²SCAN, in our DFT code (5 atoms): 34 s on 16 vCPUs (Intel Xeon).", "HSE06 band edges of YOF, at listed points and over the zone, in our DFT code (6 atoms): 13 s on 16 vCPUs (AMD EPYC)."]}